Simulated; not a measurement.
{"material": "Pna2₁ MgGeN₂(010) on Fm-3m Na₂Te(110)", "family": "junctions of semiconductors and insulators", "design": {"substrate": "Na2Te", "film": "MgGeN2", "fit": 1}, "method": "One abrupt interface between two stoichiometric slabs in vacuum, at 0 K, with the film strained to the substrate. Indices are on the axes of each space group's standard setting. Each crystal was relaxed beforehand in r²SCAN+rVV10 in VASP. The learned potential PET-MAD ranked its faces and endings, and with D3 chose the arrangement, and but for magnetic metals and some other magnets set the film's thinning and inner displacements and each slab's far face, which DFT holds as they are. r²SCAN+rVV10 in our DFT code (PAW, 480 eV, dipole correction) relaxed up to 6 Å on each side of the interface, and the same atoms of each slab alone, for up to three pairs of endings. The values are those of the pair with the highest work of separation less the cost of its two cuts, which is the potential's less what the bare slabs gain in DFT. Band edges are those of the unstrained bulk crystals in HSE06, plus any spin–orbit shift from r²SCAN in VASP, lined up by the atoms' potentials in each slab's middle, and followed to the interface along any field there.", "check_against_measurements": {"summary": "The valence offsets were compared with published measurements on 103 pairs, whatever face was measured, and the conduction offsets on 40, many of them derived from measured gaps. They were 0.91 and 0.93 eV off (root mean square). Half of the valence offsets were within 0.38 eV, but 19 missed by over 1 eV, and the worst by 3.9 eV. Sorted afterwards, those with a face that is said to be made neutral by a partly filled plane, or with a warning of a field, did no better than predicting no change, and those with a gap of over 6 eV were about 1.2 eV off. The work and the dipole are unchecked. About a fifth of the library was added after this comparison: most of its magnets, ordered alloys and semimetals, every crystal of over 24 atoms, and those with Pr, Nd or a noble gas.", "properties": {"valence offset": {"bar": "missed, with a mean error in a change of 0.92 eV, against a bar of 0.35 and 1.76 for predicting no change", "least_change_taken_as_resolved": "0.95 eV"}, "conduction offset": {"bar": "missed, with a mean error in a change of 0.70 eV, against a bar of 0.35 and 1.42 for predicting no change", "least_change_taken_as_resolved": "0.95 eV"}}}, "known_limit": "Our DFT code often warns that a k-mesh, which is shifted off Γ, lacks the crystal's symmetry. For 107 bulk crystals with that warning, the HSE06 gaps were within 0.1 eV of VASP's. Its effect on the slabs is untested.", "warnings": ["Nothing tests how far the two crystals would react in time, or whether this interface could be grown. Other faces, endings or oxygen contents can give very different values."], "substrate": {"formula": "Na2Te", "space_group": "Fm-3m", "lattice_lengths_A": [7.223, 7.223, 7.223], "face": "(110)", "cells_in_the_ending": 1, "outer_planes_before_relaxing": "Na₂Te, Na₂Te at 2.6 Å", "on_the_relaxed_bare_face": "each element's outermost atom lies at a depth of 0.0 Å for Te and 0.1 Å for Na", "hse06_gap_eV": 2.72, "r2scan_rvv10_gap_without_spin_orbit_coupling_eV": 2.66, "spin_orbit_coupling_included": true, "bare_ionisation_energy_eV": 5.11, "bare_electron_affinity_eV": 2.39}, "film": {"formula": "MgGeN2", "space_group": "Pna2_1", "lattice_lengths_A": [5.491, 6.593, 5.162], "face": "(010)", "cells_in_the_ending": 1, "outer_planes_before_relaxing": "MgGeN₂, MgGeN₂ at 1.8 Å", "on_the_relaxed_bare_face": "each element's outermost atom lies at a depth of 0.0 Å for N, 0.2 Å for Mg and 0.4 Å for Ge", "note": "The lattice lengths are the unstrained crystal's, and the bare levels the strained film's.", "hse06_gap_eV": 4.17, "r2scan_rvv10_gap_without_spin_orbit_coupling_eV": 3.33, "spin_orbit_coupling_included": true, "bare_ionisation_energy_eV": 6.5, "bare_electron_affinity_eV": 2.33}, "fit": "4 cells of MgGeN₂(010) on 3 of Na₂Te(110), with [001] along [1-10], in 110.7 Å² and 264 atoms; the film is strained by −1.1% and −1.3% in the plane and +1.1% along its normal", "values": {"valence_offset_eV": -1.3, "conduction_offset_eV": 0.15, "work_of_separation_J_per_m2": 0.56, "shortest_distance_across_A": 2.44, "interface_dipole_eV": 0.09, "alignment": "between types I and II, as the two conduction edges are nearly level"}, "standard_errors": {}, "definitions": {"valence_offset_eV": "The film's valence edge less the substrate's.", "conduction_offset_eV": "The film's conduction edge less the substrate's.", "work_of_separation_J_per_m2": "The energy to part the interface into two relaxed slabs, with the film still strained.", "shortest_distance_across_A": "The shortest distance between an atom of the substrate and one of the film.", "interface_dipole_eV": "How far joining raises the film's levels against the substrate's, from where a common vacuum level puts them."}, "search": ["the learned potential PET-MAD, with D3's dispersion, relaxed 32 placings of 2 pairs of endings, and has a work of separation of 0.58 J/m² for this one", "Na₂Te ends, before relaxing and in one cell of its face, in Na₂Te, Na₂Te at 2.6 Å", "MgGeN₂ ends, before relaxing and in one cell of its face, in MgGeN₂, MgGeN₂ at 1.8 Å"], "other_endings": ["in the same DFT with MgGeN₂ ending in another arrangement of the same planes, which ranks 0.15 J/m² behind: valence offset −1.06 eV, conduction offset +0.38 eV, dipole +0.30 eV and work of separation 0.51 J/m², with a bare ionisation energy of 6.47 eV for MgGeN₂ and N–Na nearest across (its joined cell's furthest atom, of Na, moved 0.80 Å)"], "bonding": "shortest distance across 2.44 Å (N–Na, the film's atom first); contacts within 1.17 times their covalent radii and 0.7 Å of both atoms' shortest: N–Na 3.6 per nm² at 2.44–2.55 Å, Mg–Te 1.8 per nm² at 2.85–2.89 Å, Ge–Na 1.8 per nm² at 3.05–3.29 Å", "structure": {"cell_A": [[5.108, 0.0, 0.0], [0.0, 21.67, 0.0], [0.0, 0.0, 53.76]], "symbols": "Na Na Te Na Na Te Na Na Te Na Na Te Na Na Te Na Na Te Na Na Te Na Na Te Na Na Te Na Na Te Na Na Te Na Na Te Na Na Te Na Na Te Na Na Te Na Na Te Na Na Te Na Na Te Na Na Te Na Na Te Na Na Te Na Na Te Na Na Te Na Na Te N Ge Mg N N Mg Ge N N Ge Mg N N Mg Ge N N Ge Mg N N Mg Ge N N Ge Mg N N Mg Ge N N Ge Mg N N Mg Ge N N Ge Mg N N Mg Ge N N Ge Mg N N Mg Ge N N Ge Mg N N Mg Ge N N Ge Mg N N Mg Ge N N Ge Mg N N Mg Ge N N Ge Mg N N Mg Ge N N Ge Mg N N Mg Ge N N Ge Mg N N Mg Ge N N Ge Mg N N Mg Ge N N Ge Mg N N Mg Ge N N Ge Mg N N Mg Ge N N Ge Mg N N Mg Ge N N Ge Mg N N Mg Ge N N Ge Mg N N Mg Ge N N Ge Mg N N Mg Ge N N Ge Mg N N Mg Ge N N Ge Mg N N Mg Ge N N Ge Mg N N Mg Ge N N Ge Mg N N Mg Ge N", "substrate_atoms": 72, "positions_from_the_learned_potential_A": [[0.01, 5.24, 7.49], [0.01, 1.99, 7.48], [2.56, 3.61, 7.42], [2.56, 1.82, 9.93], [2.55, 5.4, 9.92], [5.11, 0.0, 9.86], [0.0, 5.42, 12.47], [0.0, 1.81, 12.47], [2.55, 3.61, 12.47], [2.55, 1.81, 15.02], [2.55, 5.42, 15.02], [0.0, 0.0, 15.02], [0.0, 5.42, 17.57], [0.0, 1.81, 17.57], [2.55, 3.61, 17.57], [2.55, 1.81, 20.13], [2.55, 5.42, 20.13], [0.0, 0.0, 20.13], [5.1, 5.37, 22.6], [5.08, 1.89, 22.62], [2.53, 3.62, 22.65], [2.48, 1.96, 25.38], [2.6, 5.43, 25.1], [5.02, 0.35, 25.2], [0.01, 12.46, 7.49], [0.01, 9.21, 7.48], [2.56, 10.83, 7.42], [2.56, 9.05, 9.93], [2.55, 12.62, 9.92], [5.11, 7.23, 9.86], [0.0, 12.64, 12.47], [0.0, 9.03, 12.47], [2.55, 10.84, 12.47], [2.55, 9.03, 15.02], [2.55, 12.64, 15.02], [0.0, 7.22, 15.02], [0.0, 12.64, 17.57], [0.0, 9.03, 17.57], [2.55, 10.84, 17.57], [2.55, 9.03, 20.13], [2.55, 12.64, 20.13], [0.0, 7.22, 20.13], [5.11, 12.43, 22.57], [0.01, 8.97, 22.71], [2.55, 10.73, 22.76], [2.59, 8.71, 25.28], [2.5, 12.68, 25.49], [0.06, 7.07, 25.11], [0.01, 19.68, 7.49], [0.01, 16.43, 7.48], [2.56, 18.06, 7.42], [2.56, 16.27, 9.93], [2.55, 19.85, 9.92], [5.11, 14.45, 9.86], [0.0, 19.86, 12.47], [0.0, 16.25, 12.47], [2.55, 18.06, 12.47], [2.55, 16.25, 15.02], [2.55, 19.86, 15.02], [0.0, 14.45, 15.02], [0.0, 19.86, 17.57], [0.0, 16.25, 17.57], [2.55, 18.06, 17.57], [2.55, 16.25, 20.13], [2.55, 19.86, 20.13], [0.0, 14.45, 20.13], [5.09, 20.02, 22.75], [5.09, 16.31, 22.61], [2.54, 18.14, 22.75], [2.53, 15.94, 24.92], [2.55, 19.98, 25.27], [5.09, 14.26, 24.89], [2.81, 0.17, 46.34], [2.2, 1.74, 45.9], [4.81, 0.16, 46.18], [0.45, 2.07, 46.05], [3.01, 19.0, 44.63], [2.32, 20.89, 44.57], [4.86, 19.06, 44.52], [0.24, 20.84, 44.41], [0.25, 1.88, 42.99], [4.84, 0.09, 42.87], [2.34, 1.96, 42.81], [2.99, 0.01, 42.75], [0.43, 21.05, 41.32], [4.89, 19.1, 41.21], [2.28, 20.98, 41.19], [2.8, 19.2, 41.07], [2.8, 0.23, 39.66], [2.28, 2.01, 39.54], [4.89, 0.14, 39.52], [0.43, 2.09, 39.41], [2.99, 18.98, 37.99], [2.33, 20.92, 37.88], [4.84, 19.05, 37.86], [0.25, 20.83, 37.74], [0.25, 1.87, 36.33], [4.84, 0.09, 36.21], [2.33, 1.96, 36.19], [2.99, 0.01, 36.08], [0.43, 21.05, 34.66], [4.89, 19.1, 34.55], [2.28, 20.98, 34.53], [2.8, 19.2, 34.41], [2.8, 0.23, 33.0], [2.28, 2.01, 32.88], [4.89, 0.14, 32.86], [0.44, 2.09, 32.73], [2.99, 18.97, 31.31], [2.33, 20.91, 31.29], [4.84, 19.05, 31.22], [0.26, 20.83, 31.15], [0.25, 1.86, 29.64], [4.89, 0.08, 29.63], [2.35, 1.91, 29.48], [3.05, 0.01, 29.48], [0.5, 20.9, 28.2], [4.83, 19.07, 27.9], [2.25, 20.68, 28.24], [2.82, 19.12, 27.64], [2.81, 16.43, 46.34], [2.2, 17.99, 45.9], [4.81, 16.42, 46.18], [0.45, 18.32, 46.05], [3.01, 13.58, 44.63], [2.32, 15.47, 44.57], [4.86, 13.65, 44.52], [0.24, 15.43, 44.41], [0.25, 18.13, 42.99], [4.84, 16.35, 42.87], [2.34, 18.21, 42.81], [2.99, 16.26, 42.75], [0.43, 15.64, 41.32], [4.89, 13.69, 41.21], [2.28, 15.56, 41.19], [2.8, 13.78, 41.07], [2.8, 16.49, 39.66], [2.28, 18.27, 39.54], [4.89, 16.4, 39.52], [0.43, 18.34, 39.41], [2.99, 13.56, 37.99], [2.33, 15.51, 37.88], [4.84, 13.64, 37.86], [0.25, 15.42, 37.74], [0.25, 18.12, 36.33], [4.84, 16.34, 36.21], [2.33, 18.21, 36.19], [2.99, 16.27, 36.08], [0.43, 15.64, 34.66], [4.89, 13.69, 34.55], [2.28, 15.56, 34.53], [2.8, 13.78, 34.41], [2.8, 16.49, 33.0], [2.28, 18.27, 32.88], [4.89, 16.4, 32.86], [0.44, 18.33, 32.75], [2.98, 13.55, 31.32], [2.33, 15.49, 31.28], [4.83, 13.63, 31.18], [0.26, 15.41, 31.11], [0.24, 18.13, 29.69], [4.86, 16.35, 29.6], [2.32, 18.17, 29.49], [3.02, 16.28, 29.48], [0.46, 15.68, 28.06], [4.83, 13.76, 27.71], [2.18, 15.28, 28.23], [2.77, 13.72, 27.72], [2.81, 11.01, 46.34], [2.2, 12.58, 45.9], [4.81, 11.0, 46.18], [0.45, 12.91, 46.05], [3.01, 8.16, 44.63], [2.32, 10.06, 44.57], [4.86, 8.23, 44.52], [0.24, 10.01, 44.41], [0.25, 12.71, 42.99], [4.84, 10.93, 42.87], [2.34, 12.79, 42.81], [2.99, 10.84, 42.75], [0.43, 10.22, 41.32], [4.89, 8.27, 41.21], [2.28, 10.14, 41.19], [2.8, 8.36, 41.07], [2.8, 11.07, 39.66], [2.28, 12.85, 39.54], [4.89, 10.98, 39.52], [0.43, 12.93, 39.41], [2.99, 8.14, 37.99], [2.33, 10.09, 37.88], [4.84, 8.22, 37.86], [0.25, 10.0, 37.74], [0.25, 12.71, 36.33], [4.84, 10.93, 36.21], [2.33, 12.8, 36.19], [2.99, 10.85, 36.08], [0.43, 10.22, 34.66], [4.89, 8.27, 34.55], [2.28, 10.14, 34.53], [2.8, 8.36, 34.41], [2.8, 11.07, 33.0], [2.28, 12.85, 32.88], [4.89, 10.98, 32.86], [0.44, 12.92, 32.73], [2.99, 8.11, 31.3], [2.33, 10.07, 31.27], [4.84, 8.21, 31.15], [0.25, 10.0, 31.06], [0.21, 12.75, 29.61], [4.84, 10.95, 29.53], [2.3, 12.77, 29.51], [2.99, 10.89, 29.48], [0.42, 10.21, 27.99], [4.85, 8.23, 27.69], [2.16, 9.89, 28.23], [2.8, 8.37, 27.69], [2.81, 5.59, 46.34], [2.2, 7.16, 45.9], [4.81, 5.58, 46.18], [0.45, 7.49, 46.05], [3.01, 2.74, 44.63], [2.32, 4.64, 44.57], [4.86, 2.81, 44.52], [0.24, 4.59, 44.41], [0.25, 7.29, 42.99], [4.84, 5.51, 42.87], [2.34, 7.38, 42.81], [2.99, 5.43, 42.75], [0.43, 4.8, 41.32], [4.89, 2.85, 41.21], [2.28, 4.72, 41.19], [2.8, 2.94, 41.07], [2.8, 5.65, 39.66], [2.28, 7.43, 39.54], [4.89, 5.56, 39.52], [0.43, 7.51, 39.41], [2.99, 2.72, 37.99], [2.33, 4.67, 37.88], [4.84, 2.8, 37.86], [0.25, 4.58, 37.74], [0.25, 7.29, 36.33], [4.84, 5.51, 36.21], [2.33, 7.38, 36.19], [2.99, 5.43, 36.08], [0.43, 4.8, 34.66], [4.89, 2.85, 34.55], [2.28, 4.72, 34.53], [2.8, 2.94, 34.41], [2.8, 5.65, 33.0], [2.28, 7.43, 32.88], [4.89, 5.56, 32.86], [0.44, 7.51, 32.72], [2.99, 2.71, 31.3], [2.33, 4.67, 31.25], [4.84, 2.8, 31.18], [0.25, 4.59, 31.07], [0.23, 7.28, 29.59], [4.86, 5.49, 29.51], [2.33, 7.34, 29.44], [3.0, 5.42, 29.41], [0.44, 4.62, 28.04], [4.85, 2.68, 27.72], [2.19, 4.39, 28.19], [2.81, 2.85, 27.61]], "relaxed_positions_A": [[0.01, 5.24, 7.49], [0.01, 1.99, 7.48], [2.56, 3.61, 7.42], [2.56, 1.82, 9.93], [2.55, 5.4, 9.92], [5.11, 0.0, 9.86], [0.0, 5.42, 12.47], [0.0, 1.81, 12.47], [2.55, 3.61, 12.47], [2.55, 1.81, 15.02], [2.55, 5.42, 15.02], [0.0, 0.0, 15.02], [0.0, 5.42, 17.57], [0.0, 1.81, 17.57], [2.55, 3.61, 17.57], [2.55, 1.81, 20.13], [2.55, 5.42, 20.13], [0.0, 0.0, 20.13], [5.1, 5.37, 22.59], [5.08, 1.88, 22.63], [2.53, 3.62, 22.66], [2.47, 1.95, 25.39], [2.59, 5.44, 25.09], [5.0, 0.32, 25.22], [0.01, 12.46, 7.49], [0.01, 9.21, 7.48], [2.56, 10.83, 7.42], [2.56, 9.05, 9.93], [2.55, 12.62, 9.92], [5.11, 7.23, 9.86], [0.0, 12.64, 12.47], [0.0, 9.03, 12.47], [2.55, 10.84, 12.47], [2.55, 9.03, 15.02], [2.55, 12.64, 15.02], [0.0, 7.22, 15.02], [0.0, 12.64, 17.57], [0.0, 9.03, 17.57], [2.55, 10.84, 17.57], [2.55, 9.03, 20.13], [2.55, 12.64, 20.13], [0.0, 7.22, 20.13], [5.1, 12.45, 22.56], [0.0, 8.98, 22.7], [2.55, 10.74, 22.79], [2.58, 8.73, 25.27], [2.51, 12.68, 25.46], [0.04, 7.07, 25.12], [0.01, 19.68, 7.49], [0.01, 16.43, 7.48], [2.56, 18.06, 7.42], [2.56, 16.27, 9.93], [2.55, 19.85, 9.92], [5.11, 14.45, 9.86], [0.0, 19.86, 12.47], [0.0, 16.25, 12.47], [2.55, 18.06, 12.47], [2.55, 16.25, 15.02], [2.55, 19.86, 15.02], [0.0, 14.45, 15.02], [0.0, 19.86, 17.57], [0.0, 16.25, 17.57], [2.55, 18.06, 17.57], [2.55, 16.25, 20.13], [2.55, 19.86, 20.13], [0.0, 14.45, 20.13], [5.09, 20.02, 22.75], [5.1, 16.31, 22.59], [2.54, 18.14, 22.76], [2.54, 15.98, 24.96], [2.55, 19.98, 25.26], [5.1, 14.29, 24.88], [2.81, 0.17, 46.36], [2.2, 1.74, 45.92], [4.81, 0.16, 46.2], [0.45, 2.07, 46.07], [3.01, 18.99, 44.65], [2.32, 20.89, 44.59], [4.86, 19.06, 44.54], [0.24, 20.84, 44.43], [0.25, 1.87, 43.01], [4.84, 0.09, 42.89], [2.34, 1.95, 42.83], [2.99, 0.01, 42.76], [0.43, 21.05, 41.34], [4.89, 19.1, 41.23], [2.29, 20.97, 41.21], [2.8, 19.19, 41.09], [2.8, 0.23, 39.68], [2.29, 2.01, 39.56], [4.89, 0.14, 39.54], [0.43, 2.09, 39.43], [2.99, 18.97, 38.01], [2.33, 20.92, 37.9], [4.84, 19.05, 37.88], [0.25, 20.83, 37.76], [0.25, 1.87, 36.35], [4.84, 0.09, 36.23], [2.33, 1.96, 36.21], [2.99, 0.01, 36.1], [0.43, 21.05, 34.68], [4.89, 19.1, 34.57], [2.29, 20.97, 34.55], [2.8, 19.19, 34.43], [2.8, 0.23, 33.01], [2.29, 2.01, 32.89], [4.89, 0.14, 32.88], [0.44, 2.09, 32.75], [2.99, 18.96, 31.33], [2.34, 20.91, 31.29], [4.84, 19.05, 31.23], [0.26, 20.83, 31.18], [0.26, 1.86, 29.66], [4.9, 0.08, 29.63], [2.35, 1.91, 29.48], [3.06, 0.01, 29.49], [0.52, 20.88, 28.23], [4.85, 19.06, 27.9], [2.27, 20.68, 28.22], [2.83, 19.1, 27.64], [2.81, 16.42, 46.36], [2.2, 17.99, 45.92], [4.81, 16.41, 46.2], [0.45, 18.32, 46.07], [3.01, 13.58, 44.65], [2.32, 15.47, 44.59], [4.86, 13.64, 44.54], [0.24, 15.42, 44.43], [0.25, 18.13, 43.01], [4.84, 16.34, 42.89], [2.34, 18.21, 42.83], [2.99, 16.26, 42.76], [0.43, 15.63, 41.34], [4.89, 13.68, 41.23], [2.29, 15.56, 41.21], [2.8, 13.78, 41.09], [2.8, 16.48, 39.68], [2.29, 18.26, 39.56], [4.89, 16.39, 39.54], [0.43, 18.34, 39.43], [2.99, 13.55, 38.01], [2.33, 15.5, 37.9], [4.84, 13.63, 37.88], [0.25, 15.41, 37.76], [0.25, 18.12, 36.35], [4.84, 16.34, 36.23], [2.33, 18.21, 36.21], [2.99, 16.26, 36.1], [0.43, 15.63, 34.68], [4.89, 13.68, 34.57], [2.29, 15.56, 34.55], [2.8, 13.78, 34.43], [2.8, 16.48, 33.01], [2.29, 18.26, 32.89], [4.89, 16.39, 32.88], [0.44, 18.33, 32.78], [2.98, 13.55, 31.34], [2.33, 15.49, 31.29], [4.83, 13.63, 31.19], [0.26, 15.41, 31.13], [0.24, 18.13, 29.7], [4.86, 16.35, 29.61], [2.32, 18.17, 29.49], [3.01, 16.28, 29.49], [0.45, 15.67, 28.08], [4.84, 13.76, 27.7], [2.19, 15.28, 28.23], [2.78, 13.71, 27.73], [2.81, 11.0, 46.36], [2.2, 12.57, 45.92], [4.81, 11.0, 46.2], [0.45, 12.9, 46.07], [3.01, 8.16, 44.65], [2.32, 10.05, 44.59], [4.86, 8.22, 44.54], [0.24, 10.01, 44.43], [0.25, 12.71, 43.01], [4.84, 10.92, 42.89], [2.34, 12.79, 42.83], [2.99, 10.84, 42.76], [0.43, 10.21, 41.34], [4.89, 8.27, 41.23], [2.29, 10.14, 41.21], [2.8, 8.36, 41.09], [2.8, 11.07, 39.68], [2.29, 12.85, 39.56], [4.89, 10.97, 39.54], [0.43, 12.92, 39.43], [2.99, 8.14, 38.01], [2.33, 10.09, 37.9], [4.84, 8.21, 37.88], [0.25, 9.99, 37.76], [0.25, 12.7, 36.35], [4.84, 10.92, 36.23], [2.33, 12.79, 36.21], [2.99, 10.85, 36.1], [0.43, 10.21, 34.68], [4.89, 8.27, 34.57], [2.29, 10.14, 34.55], [2.8, 8.36, 34.43], [2.8, 11.07, 33.01], [2.29, 12.85, 32.89], [4.89, 10.97, 32.88], [0.43, 12.92, 32.76], [2.98, 8.11, 31.32], [2.33, 10.07, 31.27], [4.84, 8.2, 31.16], [0.25, 10.0, 31.08], [0.22, 12.74, 29.63], [4.84, 10.95, 29.54], [2.31, 12.78, 29.51], [2.99, 10.89, 29.49], [0.42, 10.21, 28.01], [4.86, 8.23, 27.7], [2.17, 9.89, 28.23], [2.8, 8.36, 27.7], [2.81, 5.59, 46.36], [2.2, 7.16, 45.92], [4.81, 5.58, 46.2], [0.45, 7.48, 46.07], [3.01, 2.74, 44.65], [2.32, 4.64, 44.59], [4.86, 2.81, 44.54], [0.24, 4.59, 44.43], [0.25, 7.29, 43.01], [4.84, 5.51, 42.89], [2.34, 7.37, 42.83], [2.99, 5.42, 42.76], [0.43, 4.8, 41.34], [4.89, 2.85, 41.23], [2.29, 4.72, 41.21], [2.8, 2.94, 41.09], [2.8, 5.65, 39.68], [2.29, 7.43, 39.56], [4.89, 5.56, 39.54], [0.43, 7.51, 39.43], [2.99, 2.72, 38.01], [2.33, 4.67, 37.9], [4.84, 2.8, 37.88], [0.25, 4.58, 37.76], [0.25, 7.29, 36.35], [4.84, 5.51, 36.23], [2.33, 7.38, 36.21], [2.99, 5.43, 36.1], [0.43, 4.8, 34.68], [4.89, 2.85, 34.57], [2.29, 4.72, 34.55], [2.8, 2.94, 34.43], [2.8, 5.65, 33.01], [2.29, 7.43, 32.89], [4.89, 5.56, 32.88], [0.43, 7.51, 32.74], [2.99, 2.71, 31.32], [2.34, 4.67, 31.26], [4.85, 2.8, 31.19], [0.25, 4.59, 31.1], [0.24, 7.28, 29.6], [4.86, 5.49, 29.52], [2.33, 7.34, 29.45], [3.01, 5.42, 29.43], [0.44, 4.61, 28.06], [4.86, 2.68, 27.74], [2.2, 4.39, 28.18], [2.81, 2.83, 27.63]], "largest_force_eV_per_A": 0.05}, "run_times": ["structure search with the learned potential PET-MAD and D3 (264 atoms): 669 s on 16 vCPUs (AMD EPYC).", "r²SCAN+rVV10 potentials and edges of a bulk crystal in our DFT code, 2 runs (3 to 16 atoms): 5 to 9 s each on 16 vCPUs (AMD EPYC).", "HSE06 band edges of a bulk crystal in our DFT code, 2 runs (3 to 16 atoms): 6 to 14 s each on 16 vCPUs (AMD EPYC).", "r²SCAN+rVV10 relaxation of a slab in our DFT code, 5 runs (72 to 264 atoms): 38 to 1,061 s each on 16 vCPUs (AMD EPYC, Intel Xeon).", "r²SCAN+rVV10 single point of a slab in our DFT code, 5 runs (72 to 264 atoms): 29 to 597 s each on 16 vCPUs (AMD EPYC, Intel Xeon)."]}